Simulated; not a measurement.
{"formula": "Y3Ru2Ge", "space_group": "P4/mmm", "property": "plasma frequency and Fermi velocity", "method": {"name": "r²SCAN", "program": "The DFT code and BoltzTraP2 26.3.1", "known_error": "In our tests on 28 metals, its plasma frequencies missed the measured ones by 13% in the median and were mostly too high, most of all in the magnets Fe and FeSn, at 1.7 and 2.6 times the measured."}, "notes": ["BoltzTraP2 interpolated the bands from 168 irreducible k-points. The sums over the Fermi surface are at 300 K, without spin–orbit coupling. The plasma frequency is Drude's, unscreened. All electrons are taken to have one mean free path λ, which isn't calculated. Correlations that make electrons heavier are left out."], "structure": {"cell": {"a": 3.498, "c": 10.065}, "sites": [["Y", "1a", 0, 0, 0], ["Y", "2g", 0, 0, 0.3234], ["Ru", "2h", 0.5, 0.5, 0.1676], ["Ge", "1d", 0.5, 0.5, 0.5]], "relaxed_in": "r²SCAN", "starting_structure": "a guess, made by putting other elements into a known structure and scaling its cell"}, "values": {"plasma_frequency_eV": 4.72, "rms_fermi_velocity_1e5_m_per_s": 6.81, "resistivity_times_mean_free_path_1e-16_ohm_m2": 15.9, "lowest_plasma_frequency_eV": 3.59, "highest_plasma_frequency_eV": 5.19, "resistivity_times_mean_free_path_along_best_axis_1e-16_ohm_m2": 13.4, "resistivity_times_mean_free_path_along_worst_axis_1e-16_ohm_m2": 25.7}, "ground_state": {"method": "r²SCAN", "program": "dft", "energy_above_hull_meV_per_atom": 101, "magnetic_order": "none"}, "notes_on_the_results": {"notes": ["The plasma frequency is 5.19 eV in the ab plane and 3.59 along c, with a root mean square of 4.72. On their own k-mesh, these sums have 0.38 states per eV and atom at the Fermi level.", "The resistivity times λ is 13.4 × 10⁻¹⁶ Ω m² in the ab plane and 25.7 along c, with a harmonic mean of 15.9."]}, "run_times": {"this_property": ["r²SCAN single point with band energies, 2 runs (6 atoms, 384 k-points): 12 s (bands at 168 k-points) and 13 s (bands at 72 k-points) on 4 vCPUs (AMD EPYC).", "r²SCAN single point with band energies (6 atoms, 384 k-points, bands at 320 k-points): 10 s on 16 vCPUs (AMD EPYC).", "BoltzTraP2, band interpolation and Boltzmann transport, 2 runs (6 atoms, 5 bands): 8 s (72 irreducible k-points) and 8 s (168 irreducible k-points) on 4 vCPUs (AMD EPYC).", "Together these used 5.4 vCPU-minutes."]}}